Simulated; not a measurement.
{"formula": "FrCmTe2", "space_group": "R-3m", "property": "Bader charges", "method": {"name": "r²SCAN+rVV10, with Bader's analysis of the density", "program": "our DFT code", "known_error": "In our tests on over 100 crystals, our DFT code's and VASP's mean charges of an element differed by 0.01 e in the median, and by about 0.3 e at most, in perchlorates, where our DFT code's match a calculation with all the electrons."}, "notes": ["A Bader charge is not an oxidation state: in a salt it's usually smaller, and in an alloy it also counts how the atoms share the space.", "Our own script averages the atoms' charges, and gives any maximum of the density on a bond between two like atoms of a non-metal or metalloid to those atoms.", "The values leave out spin–orbit coupling.", "The remaining notes are on the crystal's structure and ground state.", "Nearly all the compounds of Cm and Fr from which the hull is built are copies of like elements' compounds, so a missing competing phase is likelier than usual.", "The gap in r²SCAN+rVV10 is typically 20 to 30% too narrow, by our tests.", "With spin–orbit coupling a gap in r²SCAN+rVV10 is usually too narrow, so it needn't be nearer the real one than the gap without.", "r²SCAN+rVV10 can choose the wrong magnetic order, or give one to a crystal that really has none."], "structure": {"cell": {"a": 4.585, "c": 27.121}, "sites": [["Fr", "3a", 0, 0, 0], ["Cm", "3b", 0, 0, 0.5], ["Te", "6c", 0, 0, 0.23]], "relaxed_in": "r²SCAN+rVV10", "starting_structure": "a guess, made by putting other elements into another crystal's structure, with its cell estimated from like compounds, by learned potentials and a fit to DFT's volumes"}, "values": {"mean_charges_e": {"Fr": 0.76, "Cm": 1.67, "Te": -1.22}, "mean_basin_volumes_Å3": {"Fr": 44.7, "Cm": 22.6, "Te": 48.7}}, "ground_state": {"method": "r²SCAN+rVV10", "program": "our DFT code", "energy_above_hull_meV_per_atom": 0, "magnetic_order": "antiferromagnetic"}, "run_times": {"this_property": ["Our DFT code, r²SCAN+rVV10 single point with Bader charges (8 atoms, 128 k-points, spin-polarised): 73 s on 16 vCPUs (Intel Xeon)."]}}